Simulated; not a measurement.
{"material": "amorphous Si₄₄Ta₃₂Y₂₄ oxide", "family": "silicate, aluminate and oxynitride glasses", "design": {"Al": 0, "Mg": 0, "Sr": 0, "La": 0, "Y": 24, "Sc": 0, "Ta": 32, "Ti": 0, "nitrogen": 0}, "nominal_atomic_percent": {"Si": 14.47, "Ta": 10.53, "Y": 7.89, "O": 67.11}, "method": "One small cell of this glass, which a learned potential quenched from the melt. r²SCAN in the DFT code relaxed the atoms without spin, in a cell whose volume the potential had set, and HSE06 was run on the result. A gap lies between a cell's highest filled and lowest empty levels at Γ, so tail and defect states count. The formation energy is from the elements' crystals and O₂ and N₂ molecules, with no correction. The quench is many orders of magnitude faster than any real melt's, and the glass has no hydrogen or pores, so a deposited film may be denser or lighter. This composition may crystallise or unmix when it is really melted.", "check_against_measurements": "None of these values has been checked against measurements.", "atoms_in_the_cell": {"O": 53, "Si": 12, "Ta": 8, "Y": 6}, "shows_crystalline_order": false, "formation_energy_ev_per_atom": -3.114, "r2scan_gap_ev": 3.773, "hse06_gap_ev": 4.904, "relaxation": {"converged": true, "steps": 10, "energy_change_ev": -0.197, "largest_force_left_ev_per_angstrom": 0.061}, "structure_from_the_learned_potential": {"cubic_cell_side_angstrom": 10.418, "positions_angstrom": {"O": [[5.35, 0.292, 4.676], [4.592, 7.452, 0.38], [0.681, 2.114, 0.285], [0.193, 9.311, 9.581], [0.672, 6.005, 7.191], [8.159, 5.085, 6.994], [9.75, 6.193, 9.461], [4.122, 8.077, 2.969], [6.056, 4.193, 5.511], [6.649, 8.905, 0.105], [5.221, 0.401, 9.474], [9.414, 7.442, 2.893], [5.901, 6.402, 6.675], [0.02, 9.391, 4.258], [1.804, 7.42, 9.977], [6.797, 3.57, 2.54], [9.186, 2.54, 1.966], [7.819, 3.771, 10.331], [8.677, 5.095, 2.307], [7.035, 9.424, 8.081], [2.905, 3.403, 7.899], [3.889, 2.727, 5.735], [1.794, 4.474, 5.011], [3.757, 5.872, 4.339], [7.681, 1.013, 4.051], [1.636, 1.397, 8.402], [3.932, 5.921, 8.594], [9.756, 3.419, 8.308], [3.569, 1.968, 0.211], [3.862, 3.24, 3.046], [9.166, 8.123, 7.378], [3.403, 8.062, 5.542], [1.07, 3.8, 2.287], [1.611, 8.571, 7.365], [7.024, 5.953, 9.673], [2.702, 9.909, 0.021], [7.736, 6.159, 4.592], [0.752, 2.169, 5.918], [6.791, 9.038, 3.088], [8.962, 3.466, 4.433], [2.937, 0.116, 6.312], [4.777, 10.292, 1.528], [7.501, 9.192, 5.534], [4.876, 4.747, 0.498], [0.817, 1.27, 2.949], [2.841, 5.808, 1.863], [1.602, 7.351, 3.734], [1.975, 4.578, 10.09], [0.909, 8.795, 1.701], [4.188, 8.796, 7.931], [7.914, 0.822, 9.787], [9.133, 0.334, 6.923], [6.806, 6.646, 2.057]], "Si": [[0.379, 8.298, 3.173], [6.786, 10.096, 4.356], [8.415, 3.573, 2.928], [1.409, 8.923, 0.183], [6.965, 5.474, 5.888], [6.744, 10.211, 9.533], [4.042, 0.399, 0.187], [0.396, 2.374, 1.906], [8.157, 6.479, 3.051], [3.193, 7.398, 4.107], [8.248, 9.4, 6.942], [3.087, 8.993, 6.822]], "Ta": [[6.636, 4.913, 0.914], [3.266, 6.022, 10.403], [8.623, 4.828, 8.926], [2.223, 2.797, 9.636], [2.59, 4.505, 3.257], [0.333, 7.477, 8.23], [5.516, 8.543, 1.763], [2.454, 1.888, 6.61]], "Y": [[5.649, 7.462, 8.598], [9.822, 1.092, 8.914], [5.53, 2.416, 4.22], [3.972, 4.959, 6.457], [9.819, 0.942, 4.582], [10.302, 4.25, 6.071]]}}, "structure_relaxed_by_dft": {"cubic_cell_side_angstrom": 10.418, "positions_angstrom": {"O": [[5.357, 0.309, 4.693], [4.585, 7.434, 0.368], [0.695, 2.109, 0.288], [0.184, 9.331, 9.599], [0.634, 6.017, 7.184], [8.149, 5.135, 6.982], [9.743, 6.164, 9.474], [4.146, 8.075, 2.975], [6.062, 4.193, 5.529], [6.631, 8.925, 0.129], [5.211, 0.386, 9.478], [9.409, 7.469, 2.924], [5.87, 6.43, 6.655], [0.098, 9.35, 4.284], [1.801, 7.425, 9.944], [6.805, 3.586, 2.534], [9.186, 2.558, 1.952], [7.85, 3.784, 10.309], [8.694, 5.12, 2.32], [7.004, 9.421, 8.088], [2.97, 3.35, 7.922], [3.871, 2.71, 5.711], [1.811, 4.491, 5.037], [3.781, 5.877, 4.333], [7.707, 0.998, 4.07], [1.622, 1.403, 8.417], [3.94, 5.9, 8.593], [9.753, 3.433, 8.266], [3.585, 1.945, 0.235], [3.835, 3.282, 3.069], [9.125, 8.102, 7.41], [3.374, 8.088, 5.517], [1.081, 3.798, 2.306], [1.566, 8.554, 7.349], [7.021, 5.963, 9.656], [2.697, 9.903, 0.012], [7.689, 6.185, 4.578], [0.785, 2.174, 5.906], [6.789, 9.068, 3.102], [8.98, 3.469, 4.42], [2.883, 0.11, 6.322], [4.767, 10.269, 1.544], [7.511, 9.199, 5.55], [4.908, 4.725, 0.487], [0.789, 1.25, 2.912], [2.858, 5.81, 1.824], [1.618, 7.278, 3.7], [2.023, 4.555, 10.08], [0.935, 8.791, 1.709], [4.128, 8.785, 7.93], [7.899, 0.822, 9.779], [9.139, 0.313, 6.981], [6.811, 6.669, 2.036]], "Si": [[0.409, 8.275, 3.174], [6.79, 10.112, 4.386], [8.421, 3.592, 2.912], [1.399, 8.93, 0.178], [6.942, 5.503, 5.885], [6.742, 10.208, 9.538], [4.044, 0.37, 0.192], [0.389, 2.384, 1.903], [8.155, 6.496, 3.049], [3.209, 7.381, 4.093], [8.229, 9.403, 6.972], [3.045, 8.981, 6.814]], "Ta": [[6.646, 4.943, 0.875], [3.253, 6.062, 10.389], [8.625, 4.834, 8.897], [2.246, 2.776, 9.656], [2.569, 4.535, 3.258], [0.308, 7.473, 8.223], [5.546, 8.54, 1.782], [2.469, 1.881, 6.627]], "Y": [[5.616, 7.478, 8.612], [9.832, 1.078, 8.959], [5.525, 2.414, 4.209], [3.989, 4.935, 6.441], [9.854, 0.898, 4.577], [10.306, 4.246, 6.04]]}}, "run_times": ["a learned potential's quench at 7 K/ps in LAMMPS, 4 melts to a run, 4 runs (401 to 402 atoms): 2,832 to 3,057 s each on 4 vCPUs (Intel Xeon).", "a learned potential's quench of 6 small cells in LAMMPS (79 atoms): 231 s on 4 vCPUs (AMD EPYC).", "r²SCAN relaxation, 6 runs (79 to 82 atoms): 36 to 106 s each on 16 vCPUs (AMD EPYC, Intel Xeon).", "r²SCAN single point, 6 runs (79 to 82 atoms): 6 to 12 s each on 16 vCPUs (AMD EPYC, Intel Xeon).", "HSE06 single point, 6 runs (79 to 82 atoms): 13 to 53 s each on 16 vCPUs (AMD EPYC, Intel Xeon)."]}